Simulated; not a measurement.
{"title": "Electromigration barriers: the Pd antisite with a vacancy in Pd2Al3", "crystal": {"formula": "Pd2Al3", "structure": "D513", "space group": "P-3m1 (164)", "r²SCAN conventional cell's edges in Å, and its angles": [4.218, 4.218, 5.162, 90.0, 90.0, 119.999]}, "method": "Plane-wave PAW DFT in our DFT code, in a periodic cell of 135 sites, at the perfect crystal's lattice at 0 K, with no spin–orbit coupling or zero-point energy. The learned potential PET-MAD proposed the starting structures, and gives none of the values. Structures and vibrations are r²SCAN's, without spin, with 0.25 eV of Gaussian smearing and k-points about 0.25 Å⁻¹ apart. Energies are single points on an interpolated mesh that is three times as fine, extrapolated from 0.15 eV of smearing to none, each with a search for lower electronic and magnetic states at 0.41 Å⁻¹. PBEsol and RPBE take those structures, scaled to their own volumes of the crystal. The smooth cutoff's middle is 390 eV in r²SCAN and 360 eV in the others. Each energy is corrected to zero pressure, by r²SCAN's stress and bulk modulus. The vibrations of form 2, form 3, form 5, form 6, the saddle of hop 3, the saddle of hop 4, the saddle of hop 6, the saddle of hop 7, the saddle of hop 8, the saddle of hop 9, the saddle of hop 11, the saddle of hop 12, the saddle of hop 13, the saddle of hop 15, the saddle of hop 17, the saddle of hop 18, the saddle of hop 19, the saddle of hop 20 and the saddle of hop 21 were run separately, in 322 minutes on an H100, and aren't among its listed runs.", "lab_check": "This method missed its lab check. The main method differed from the measured values of 12 energies of vacancies' formation and migration by 12% on average; 5 elements' activation energies of self-diffusion by 3% on average; 5 elements' diffusion coefficients at high temperatures by a factor of 6.9 on average (all too low); 7 tracers' activation energies in compounds by 27% on average (5 too high); and 4 tracers' diffusion coefficients in compounds by a factor of 110 on average (all too low). Those are in Al, Co, Cu, Mo, MoSi2, Ni2Si, Ni3Al, NiAl, TiAl and W, and we found no firm value for Ru, Rh or Ir. Only the compounds' tracers were outside our limits. Compounds were taken as exactly stoichiometric, though a slight excess of one element can move their energies by more than these misses.", "our_tests": "In r²SCAN, in five or six crystals of high symmetry, cells of over twice the size moved 24 single defects' formation energies by 2% on average (0.13 eV at most), and 10 vacancies' barriers by 2% (0.08 eV). One of those cells' 9 searches for an interstitial missed its lowest form, by 0.2 eV. Denser k-points moved such energies by under 1% on average, and prefactors by up to threefold. A second search, on another potential, repeated 20 of 20 defects' barriers, and VASP's single points differed on 13 by under 1% on average (0.04 eV at most). A search can still miss a lower form or route. ", "about": "As this defect travels it carries 2 Al atoms the other way and 1 Pd atom with it. A migration barrier is the highest saddle of the lowest route found on which the defect advances without end, over the lowest form that has the same atoms, which needn't lie on that route. How much it carries depends on its number too, so the activation energy adds its formation energy, with atoms taken from or given to the bulk. That is an effective energy at 300 °C, with the chemical potentials that the bulk's single defects set at the exact composition. Rates are from classical harmonic transition-state theory, with the forms in equilibrium with each other, and are poor for barriers under about 0.15 eV. All methods use r²SCAN's vibrations of all the free atoms, in which any mode under 1.0 THz counts as that, but for a saddle's unstable one. Diffusion is that of a walk on the listed hops. A hop with no prefactor of its own takes that of r²SCAN's limiting one, and a form with no vibrations of its own takes the entropy of r²SCAN's lowest. The walk's count of parallel paths can be threefold off. The temperatures stand for a working chip, an accelerated test and the hottest step in making its wiring, at zero pressure. The current's force isn't calculated here. Lengths are in Å, volumes in Å³, charges in e and moments in μB. Directions have three indices. Bader charges are rough, and are left out where the program found their basins unstable. In r²SCAN the Pd antisite with a vacancy rests at 0 K as 2 × Al vacancy and Pd interstitial, which is 0.34 eV lower, and its barrier counts from there.", "search": {"about": "The potential tried hops of near atoms of either element into an empty site, and of two in a chain where one alone fell back. The defect had to stay within about 5 Å across, with at most three further misplaced atoms or empty sites. It sought no saddle over 7 eV. r²SCAN screened the likely hops by single points, and refined the lowest routes by climbing-image elastic bands.", "on the potential": {"forms": 302, "elastic bands": 758}, "in r²SCAN": {"single points": 57, "relaxations": 20, "elastic bands": 23}}, "effective formation energy of its lowest form, eV": {"r²SCAN": 4.08, "PBEsol": 4.25, "RPBE": 3.53, "spread": "0.72 eV, or 18% of their mean size"}, "binding energy of form 1 against its parts far apart (2 × Al vacancy and Pd interstitial), in eV, positive if bound": {"r²SCAN": 0.47, "PBEsol": 0.4, "RPBE": 0.34}, "supercell": [[12.6537, 0.0, 0.0], [-6.3268, 10.9584, 0.0], [0.0, 0.0, 15.4867]], "perfect crystal, in r²SCAN": {"Al": {"mean Bader charge": 1.81, "mean Bader volume": 7.67}, "Pd": {"mean Bader charge": -2.72, "mean Bader volume": 28.27}}, "forms, with energies over each method's lowest": [{"form": 1, "energy, eV": {"r²SCAN": 0.0, "PBEsol": 0.0, "RPBE": 0.0}, "in r²SCAN": {"parts": [{"part": "Al vacancy", "site's multiplicity and symmetry": "1, -3m.", "neighbours": {"Pd": "3 at 2.53, 3 at 2.56", "Al": "3 at 3.00, 3 at 3.07"}, "neighbours in the perfect cell": {"Pd": "6 at 2.57", "Al": "6 at 3.05"}, "neighbours' mean Bader charges": {"Pd": -2.34, "Al": 1.77}}, {"part": "Al vacancy", "site's multiplicity and symmetry": "1, -3m.", "neighbours": {"Pd": "3 at 2.53, 3 at 2.56, 1 at 2.58", "Al": "3 at 3.00, 3 at 3.07"}, "neighbours in the perfect cell": {"Pd": "6 at 2.57", "Al": "6 at 3.05"}, "neighbours' mean Bader charges": {"Pd": -2.18, "Al": 1.77}}, {"part": "Pd interstitial", "neighbours": {"Al": "6 at 2.61", "Pd": "6 at 2.97"}, "Bader charge": -1.22, "Bader volume": 21.2}], "the parts' distances from each other": [5.16, 2.58, 2.58], "structure": {"elements, in order": "Al79Pd55", "positions": [[0.0057, 0.0184, 0.0038], [2.1089, 1.1676, 1.7982], [0.0132, 0.014, 5.1586], [0.0081, 2.4398, 8.4973], [2.1091, 1.263, 6.9762], [0.0012, 0.0021, 10.3247], [0.0392, 2.4579, 13.6728], [2.1088, 1.2269, 12.1516], [-2.0903, 3.6485, 0.0037], [-2.0749, 6.0683, 3.3491], [-0.0433, 4.8955, 1.7981], [-2.0899, 3.657, 5.1582], [-2.09, 6.0771, 8.4954], [0.0397, 4.8478, 6.9756], [-2.1066, 3.6528, 10.3241], [-2.0787, 6.0704, 13.6673], [0.0079, 4.8657, 12.1512], [-4.2181, 7.3055, -0.015], [-4.2178, 9.78, 3.3493], [-2.1113, 8.5217, 1.8397], [-4.2177, 7.3054, 5.1198], [-4.2179, 9.7627, 8.4956], [-2.1045, 8.5257, 6.9931], [-4.2179, 7.3056, 10.3085], [-4.2181, 9.7759, 13.6675], [-2.1139, 8.5204, 12.1567], [4.2119, 0.0183, 0.0038], [4.2618, 2.4098, 3.3643], [6.293, 1.237, 1.813], [4.205, 0.0139, 5.1587], [4.2099, 2.4397, 8.4975], [6.2966, 1.2351, 6.9817], [4.2167, 0.0021, 10.3247], [4.1782, 2.4579, 13.6731], [6.3078, 1.2286, 12.1536], [4.2611, 4.8954, 1.7981], [2.1091, 6.1388, 3.3643], [-0.0438, 2.4099, 3.3642], [2.109, 6.0789, 8.4973], [4.1785, 4.8476, 6.9757], [2.1089, 3.6527, 10.3242], [2.1089, 6.0423, 13.673], [4.2098, 4.8657, 12.1514], [0.0129, 7.2915, 0.0038], [0.0024, 9.7422, 3.3226], [2.1089, 8.4843, 1.8131], [0.0058, 7.2873, 5.1584], [0.0049, 9.7436, 8.4924], [2.1091, 8.4882, 6.9817], [0.0012, 7.3035, 10.3244], [-0.0046, 9.7383, 13.656], [2.1088, 8.5013, 12.1536], [8.4357, -0.0001, 0.0423], [8.4359, 2.4323, 3.3224], [10.5786, 1.237, 1.813], [8.4359, 0.0, 5.1776], [8.4359, 2.4296, 8.4923], [10.5753, 1.2351, 6.9815], [8.4358, 0.0, 10.3407], [8.4357, 2.4403, 13.6559], [10.5636, 1.2285, 12.1534], [6.3078, 3.6485, 0.0037], [6.293, 6.0683, 3.3492], [8.4358, 4.873, 1.8396], [6.3082, 3.6569, 5.1585], [6.3079, 6.0771, 8.4955], [8.436, 4.8654, 6.993], [6.3243, 3.6528, 10.3243], [6.2962, 6.0704, 13.6674], [8.4356, 4.876, 12.1566], [4.2047, 7.2913, 0.0036], [4.2157, 9.7422, 3.3226], [6.3292, 8.5217, 1.8398], [4.2125, 7.2872, 5.1584], [4.213, 9.7436, 8.4924], [6.3225, 8.5257, 6.9931], [4.2166, 7.3035, 10.3245], [4.2222, 9.7382, 13.656], [6.3317, 8.5203, 12.1568], [0.035, 2.4558, 0.8249], [2.1092, 1.2582, 4.3378], [0.0073, 2.4386, 5.9856], [2.109, 1.2196, 9.5148], [0.0017, 2.4366, 11.1343], [2.1086, 1.2255, 14.6633], [-2.1229, 6.0959, 0.8185], [0.0352, 4.8503, 4.3379], [-2.1093, 6.0881, 5.979], [0.0019, 4.8694, 9.5137], [-2.1113, 6.0893, 11.1418], [0.0068, 4.8663, 14.6634], [-4.218, 9.7246, 0.8187], [-2.1108, 8.5219, 4.3573], [-4.2178, 9.7401, 5.9791], [-2.1096, 8.5229, 9.5118], [-4.2179, 9.7379, 11.1421], [-2.1108, 8.5221, 14.6781], [4.1822, 2.4553, 0.8245], [6.3412, 1.2094, 4.3437], [4.2113, 2.4383, 5.9857], [6.3293, 1.2161, 9.5073], [4.216, 2.4365, 11.1348], [6.3271, 1.2172, 14.67], [2.1087, 6.0477, 0.8243], [4.1832, 4.85, 4.338], [2.1093, 6.081, 5.9854], [4.2158, 4.8693, 9.5142], [2.1087, 6.0855, 11.1345], [4.211, 4.8665, 14.6634], [0.0018, 9.7421, 0.805], [2.109, 8.5396, 4.3437], [0.0018, 9.7417, 5.971], [2.1089, 8.5261, 9.5074], [0.0006, 9.7413, 11.1374], [2.1088, 8.5239, 14.6701], [8.4356, 2.4327, 0.8048], [10.5307, 1.2095, 4.3437], [8.4361, 2.4335, 5.9709], [10.5423, 1.2161, 9.5071], [8.4357, 2.4345, 11.1373], [10.5443, 1.2172, 14.67], [6.3407, 6.0959, 0.8185], [8.436, 4.8726, 4.357], [6.3278, 6.0882, 5.9791], [8.4357, 4.8713, 9.5117], [6.3291, 6.0894, 11.1417], [8.4357, 4.8723, 14.6779], [4.2159, 9.7417, 0.8049], [6.3291, 8.522, 4.3574], [4.2164, 9.7417, 5.971], [6.3275, 8.5229, 9.5118], [4.2172, 9.7411, 11.1374], [6.3284, 8.5222, 14.6781], [2.1088, 3.6535, 2.5847]]}}}, {"form": 2, "energy, eV": {"r²SCAN": 0.16, "PBEsol": 0.12, "RPBE": 0.15}, "in r²SCAN": {"parts": [{"part": "Al vacancy", "site's multiplicity and symmetry": "2, 3m."}, {"part": "Al vacancy", "site's multiplicity and symmetry": "1, -3m."}, {"part": "Pd interstitial", "neighbours": {"Al": "2 at 2.58, 4 at 2.64", "Pd": "1 at 2.92, 4 at 2.99, 1 at 3.03"}}], "the parts' distances from each other": [4.13, 2.51, 2.57], "its vibrations' entropy over form 1's, with thermal expansion, in k": 0.3, "its share of these defects at 300 °C": 0.19}}, {"form": 3, "energy, eV": {"r²SCAN": 0.22, "PBEsol": 0.2, "RPBE": 0.17}, "in r²SCAN": {"parts": [{"part": "Al vacancy", "site's multiplicity and symmetry": "1, -3m."}, {"part": "Al vacancy", "site's multiplicity and symmetry": "1, -3m."}, {"part": "Pd interstitial", "neighbours": {"Al": "6 at 2.62 to 2.64, 1 at 2.68", "Pd": "2 at 2.96, 4 at 2.99"}}], "the parts' distances from each other": [4.22, 2.57, 4.94], "its vibrations' entropy over form 1's, with thermal expansion, in k": 0.6, "its share of these defects at 300 °C": 0.16}}, {"form": 4, "energy, eV": {"r²SCAN": 0.33, "PBEsol": 0.3, "RPBE": 0.3}, "in r²SCAN": {"parts": [{"part": "Al vacancy", "site's multiplicity and symmetry": "2, 3m."}, {"part": "Al vacancy", "site's multiplicity and symmetry": "1, -3m."}, {"part": "Pd interstitial", "neighbours": {"Al": "2 at 2.59, 3 at 2.62, 1 at 2.66", "Pd": "2 at 2.96, 1 at 2.98, 1 at 3.00, 2 at 3.01"}}], "the parts' distances from each other": [3.05, 2.52, 2.57]}}, {"form": 5, "energy, eV": {"r²SCAN": 0.34, "PBEsol": 0.21, "RPBE": 0.32}, "in r²SCAN": {"parts": [{"part": "Al vacancy", "site's multiplicity and symmetry": "1, -3m."}, {"part": "Pd on Al's site", "site's multiplicity and symmetry": "2, 3m."}], "the parts' distances from each other, from an antisite's lattice site": [4.13], "its vibrations' entropy over form 1's, with thermal expansion, in k": 1.8, "its share of these defects at 300 °C": 0.02}}, {"form": 6, "energy, eV": {"r²SCAN": 0.37, "PBEsol": 0.22, "RPBE": 0.32}, "in r²SCAN": {"parts": [{"part": "Al vacancy", "site's multiplicity and symmetry": "1, -3m."}, {"part": "Pd on Al's site", "site's multiplicity and symmetry": "2, 3m."}], "the parts' distances from each other, from an antisite's lattice site": [5.2], "its vibrations' entropy over form 1's, with thermal expansion, in k": 2.3, "its share of these defects at 300 °C": 0.02}}, {"form": 7, "energy, eV": {"r²SCAN": 0.39, "PBEsol": 0.31, "RPBE": 0.32}, "in r²SCAN": {"parts": [{"part": "Al vacancy", "site's multiplicity and symmetry": "2, 3m."}, {"part": "Al vacancy", "site's multiplicity and symmetry": "1, -3m."}, {"part": "Pd interstitial", "neighbours": {"Al": "1 at 2.60, 1 at 2.62, 3 at 2.65, 1 at 2.67, 1 at 2.70", "Pd": "3 at 2.98, 3 at 3.01"}}], "the parts' distances from each other": [4.13, 2.51, 4.92]}}, {"form": 8, "energy, eV": {"r²SCAN": 0.44, "PBEsol": 0.41, "RPBE": 0.36}, "in r²SCAN": {"parts": [{"part": "Al vacancy", "site's multiplicity and symmetry": "2, 3m."}, {"part": "Al vacancy", "site's multiplicity and symmetry": "1, -3m."}, {"part": "Pd interstitial", "neighbours": {"Al": "2 at 2.60, 4 at 2.64 to 2.66, 1 at 2.71", "Pd": "3 at 2.97, 2 at 3.01, 1 at 3.02"}}], "the parts' distances from each other": [3.05, 2.51, 4.91]}}, {"form": 9, "energy, eV": {"r²SCAN": 0.46, "PBEsol": 0.36, "RPBE": 0.41}, "in r²SCAN": {"parts": [{"part": "Al vacancy", "site's multiplicity and symmetry": "2, 3m."}, {"part": "Al vacancy", "site's multiplicity and symmetry": "2, 3m."}, {"part": "Pd interstitial", "neighbours": {"Al": "1 at 2.57, 2 at 2.60, 1 at 2.63, 1 at 2.65, 1 at 2.69", "Pd": "1 at 2.94, 4 at 3.00, 1 at 3.02"}}], "the parts' distances from each other": [4.22, 2.53, 2.53]}}, {"form": 10, "energy, eV": {"r²SCAN": 0.46, "PBEsol": 0.38, "RPBE": 0.38}, "in r²SCAN": {"parts": [{"part": "Al vacancy", "site's multiplicity and symmetry": "2, 3m."}, {"part": "Al vacancy", "site's multiplicity and symmetry": "1, -3m."}, {"part": "Pd interstitial", "neighbours": {"Al": "2 at 2.60, 2 at 2.65, 2 at 2.67, 1 at 2.70", "Pd": "6 at 2.99 to 3.01"}}], "the parts' distances from each other": [5.2, 2.51, 4.94]}}, {"form": 11, "energy, eV": {"r²SCAN": 0.47, "PBEsol": 0.4, "RPBE": 0.41}, "in r²SCAN": {"parts": [{"part": "Al vacancy", "site's multiplicity and symmetry": "2, 3m."}, {"part": "Al vacancy", "site's multiplicity and symmetry": "2, 3m."}, {"part": "Pd interstitial", "neighbours": {"Al": "4 at 2.61, 2 at 2.65", "Pd": "6 at 3.00"}}], "the parts' distances from each other": [2.86, 2.54, 2.54]}}, {"form": 12, "energy, eV": {"r²SCAN": 0.49, "PBEsol": 0.43, "RPBE": 0.37}, "in r²SCAN": {"parts": [{"part": "Al vacancy", "site's multiplicity and symmetry": "1, -3m."}, {"part": "Al vacancy", "site's multiplicity and symmetry": "1, -3m."}, {"part": "Pd interstitial", "neighbours": {"Al": "5 at 2.64, 1 at 2.67, 2 at 2.71", "Pd": "6 at 2.99"}}], "the parts' distances from each other": [4.22, 4.94, 4.94]}}, {"form": 13, "energy, eV": {"r²SCAN": 0.5, "PBEsol": 0.41, "RPBE": 0.48}, "in r²SCAN": {"parts": [{"part": "Al vacancy", "site's multiplicity and symmetry": "1, -3m."}, {"part": "Pd on Al's site", "site's multiplicity and symmetry": "2, 3m."}], "the parts' distances from each other, from an antisite's lattice site": [3.05]}}, {"form": 14, "energy, eV": {"r²SCAN": 0.58, "PBEsol": 0.49, "RPBE": 0.47}, "in r²SCAN": {"parts": [{"part": "Al vacancy", "site's multiplicity and symmetry": "2, 3m."}, {"part": "Al vacancy", "site's multiplicity and symmetry": "2, 3m."}, {"part": "Pd interstitial", "neighbours": {"Al": "2 at 2.61, 3 at 2.64, 1 at 2.67, 1 at 2.71", "Pd": "1 at 2.95, 2 at 2.97, 1 at 3.00, 2 at 3.01"}}], "the parts' distances from each other": [2.86, 2.52, 4.9]}}, {"form": 15, "energy, eV": {"r²SCAN": 0.72, "PBEsol": 0.53, "RPBE": 0.62}, "in r²SCAN": {"parts": [{"part": "Al vacancy", "site's multiplicity and symmetry": "1, -3m."}, "Pd vacancy", {"part": "Pd on Al's site", "site's multiplicity and symmetry": "2, 3m."}, {"part": "Pd interstitial", "neighbours": {"Al": "1 at 2.54, 2 at 2.57, 2 at 2.59, 1 at 2.61", "Pd": "1 at 2.74, 1 at 2.91, 2 at 2.95, 2 at 3.02"}}], "the parts' distances from each other, from an antisite's lattice site": [2.57, 4.13, 2.62, 2.52, 3.13, 2.65]}}, {"form": 16, "energy, eV": {"r²SCAN": 0.76, "PBEsol": 0.64, "RPBE": 0.64}, "in r²SCAN": {"parts": [{"part": "Al vacancy", "site's multiplicity and symmetry": "2, 3m."}, {"part": "Al vacancy", "site's multiplicity and symmetry": "2, 3m."}, "Pd vacancy", {"part": "Pd interstitial", "neighbours": {"Al": "4 at 2.58 to 2.60, 1 at 2.62, 1 at 2.64", "Pd": "2 at 2.97, 2 at 2.99, 1 at 3.02"}}, {"part": "Pd interstitial", "neighbours": {"Al": "4 at 2.58 to 2.60, 1 at 2.62, 1 at 2.64", "Pd": "2 at 2.97, 2 at 2.99, 1 at 3.01"}}], "the parts' distances from each other": [2.86, 2.64, 2.58, 2.58, 2.52, 2.57, 2.57, 3.04, 3.04, 4.29]}}, {"form": 17, "energy, eV": {"r²SCAN": 0.77, "PBEsol": 0.54, "RPBE": 0.65}, "in r²SCAN": {"parts": [{"part": "Al vacancy", "site's multiplicity and symmetry": "1, -3m."}, "Pd vacancy", {"part": "Pd on Al's site", "site's multiplicity and symmetry": "2, 3m."}, {"part": "Pd interstitial", "neighbours": {"Al": "1 at 2.55, 1 at 2.58, 1 at 2.60, 1 at 2.63, 3 at 2.67", "Pd": "1 at 2.75, 3 at 2.94, 1 at 3.02, 1 at 3.07"}}], "the parts' distances from each other, from an antisite's lattice site": [2.57, 4.13, 5.02, 2.52, 3.1, 2.66]}}, {"form": 18, "energy, eV": {"r²SCAN": 0.82, "PBEsol": 0.76, "RPBE": 0.78}, "in r²SCAN": {"parts": [{"part": "Al vacancy", "site's multiplicity and symmetry": "1, -3m."}, {"part": "Pd on Al's site", "site's multiplicity and symmetry": "1, -3m."}], "the parts' distances from each other, from an antisite's lattice site": [4.22]}}, {"form": 19, "energy, eV": {"r²SCAN": 1.1, "PBEsol": 0.84, "RPBE": 0.93}, "in r²SCAN": {"parts": [{"part": "Al vacancy", "site's multiplicity and symmetry": "2, 3m."}, "Pd vacancy", {"part": "Pd on Al's site", "site's multiplicity and symmetry": "2, 3m."}, {"part": "Pd interstitial", "neighbours": {"Al": "1 at 2.55, 2 at 2.57, 2 at 2.61, 1 at 2.65", "Pd": "1 at 2.76, 1 at 2.94, 1 at 2.95, 1 at 2.97, 1 at 3.00, 1 at 3.03"}}], "the parts' distances from each other, from an antisite's lattice site": [2.64, 2.86, 2.61, 2.52, 3.1, 2.64], "other atoms far off any site, with that distance": [["Al", 0.97]]}}, {"form": 20, "energy, eV": {"r²SCAN": 1.25, "PBEsol": 1.05, "RPBE": 1.08}, "in r²SCAN": {"parts": [{"part": "Al vacancy", "site's multiplicity and symmetry": "2, 3m."}, {"part": "Al vacancy", "site's multiplicity and symmetry": "1, -3m."}, "Al on Pd's site", {"part": "Pd on Al's site", "site's multiplicity and symmetry": "2, 3m."}, {"part": "Pd interstitial", "neighbours": {"Al": "1 at 2.49, 1 at 2.53, 2 at 2.55, 1 at 2.60, 1 at 2.69", "Pd": "1 at 2.75, 1 at 2.88, 1 at 2.94, 1 at 2.95, 1 at 3.01, 1 at 3.03"}}], "the parts' distances from each other, from an antisite's lattice site": [3.05, 2.64, 2.86, 2.67, 2.57, 4.13, 2.67, 2.52, 3.19, 2.68], "other atoms far off any site, with that distance": [["Al", 1.08]]}}], "hops, with energies likewise": [{"hop": 1, "from form": 3, "to form": 18, "moves": ["Pd goes 2.31 Å along about ⟨001⟩, from off the sites to Al's site"], "saddle, eV": {"r²SCAN": 1.02, "PBEsol": 0.98, "RPBE": 0.92}, "note": "To within 0.15 Å, its saddle is also that of hop 2, and they share its rate in the diffusion."}, {"hop": 2, "from form": 18, "to form": 3, "moves": ["Pd goes 2.83 Å along about ⟨001⟩, from Al's site to off the sites"], "saddle, eV": {"r²SCAN": 1.02, "PBEsol": 0.98, "RPBE": 0.92}, "note": "To within 0.15 Å, its saddle is also that of hop 1, and they share its rate in the diffusion."}, {"hop": 3, "from form": 2, "to form": 15, "moves": ["Pd goes 2.21 Å along about ⟨001⟩, from Pd's site to Al's site"], "saddle, eV": {"r²SCAN": 1.06, "PBEsol": 0.99, "RPBE": 0.88}, "r²SCAN Vineyard prefactor from form 1, THz": 15.0}, {"hop": 4, "from form": 2, "to form": 4, "moves": ["Al goes 2.83 Å along about ⟨12-1⟩, from Al's site to Al's site"], "saddle, eV": {"r²SCAN": 1.1, "PBEsol": 0.99, "RPBE": 0.94}, "r²SCAN Vineyard prefactor from form 1, THz": 6.4}, {"hop": 5, "from form": 17, "to form": 19, "moves": ["Al goes 1.95 Å, from Al's site to off the sites"], "saddle, eV": {"r²SCAN": 1.17, "PBEsol": 0.86, "RPBE": 0.97}}, {"hop": 6, "from form": 10, "to form": 7, "moves": ["Al goes 2.79 Å along about ⟨-111⟩, from Al's site to Al's site"], "saddle, eV": {"r²SCAN": 1.19, "PBEsol": 1.01, "RPBE": 0.97}, "r²SCAN Vineyard prefactor from form 1, THz": 13.0}, {"hop": 7, "from form": 10, "to form": 6, "moves": ["Pd goes 2.47 Å, from off the sites to Al's site"], "saddle, eV": {"r²SCAN": 1.19, "PBEsol": 1.09, "RPBE": 1.03}, "r²SCAN Vineyard prefactor from form 1, THz": 3.9}, {"hop": 8, "from form": 7, "to form": 8, "moves": ["Al goes 2.81 Å along about ⟨12-1⟩, from Al's site to Al's site"], "saddle, eV": {"r²SCAN": 1.2, "PBEsol": 1.06, "RPBE": 1.01}, "r²SCAN Vineyard prefactor from form 1, THz": 11.0}, {"hop": 9, "from form": 4, "to form": 3, "moves": ["Al goes 2.86 Å along about ⟨211⟩, from Al's site to Al's site"], "saddle, eV": {"r²SCAN": 1.23, "PBEsol": 1.12, "RPBE": 1.04}, "r²SCAN Vineyard prefactor from form 1, THz": 11.0}, {"hop": 10, "from form": 7, "to form": 11, "moves": ["Al goes 2.83 Å along about ⟨211⟩, from Al's site to Al's site"], "saddle, eV": {"r²SCAN": 1.25, "PBEsol": 1.09, "RPBE": 1.06}, "r²SCAN Vineyard prefactor from form 1, THz": 12.0}, {"hop": 11, "from form": 7, "to form": 17, "moves": ["Pd goes 2.24 Å along about ⟨001⟩, from Pd's site to Al's site"], "saddle, eV": {"r²SCAN": 1.22, "PBEsol": 1.12, "RPBE": 1.0}, "r²SCAN Vineyard prefactor from form 1, THz": 15.0}, {"hop": 12, "from form": 8, "to form": 13, "moves": ["Pd goes 2.45 Å along about ⟨2-21⟩, from off the sites to Al's site"], "saddle, eV": {"r²SCAN": 1.21, "PBEsol": 1.16, "RPBE": 1.06}, "r²SCAN Vineyard prefactor from form 1, THz": 1.4}, {"hop": 13, "from form": 5, "to form": 7, "moves": ["Pd goes 2.49 Å along about ⟨2-21⟩, from Al's site to off the sites"], "saddle, eV": {"r²SCAN": 1.22, "PBEsol": 1.12, "RPBE": 1.06}, "r²SCAN Vineyard prefactor from form 1, THz": 2.9}, {"hop": 14, "from form": 2, "to form": 5, "moves": ["Pd goes 2.48 Å, from off the sites to Al's site"], "saddle, eV": {"r²SCAN": 1.24, "PBEsol": 1.19, "RPBE": 1.11}, "r²SCAN Vineyard prefactor from form 1, THz": 1.5}, {"hop": 15, "from form": 19, "to form": 20, "moves": ["Al goes 1.5 Å, from Al's site to off the sites"], "saddle, eV": {"r²SCAN": 1.29, "PBEsol": 1.07, "RPBE": 1.1}, "r²SCAN Vineyard prefactor from form 1, THz": 72.0}, {"hop": 16, "from form": 9, "to form": 10, "moves": ["Al goes 2.82 Å along about ⟨-111⟩, from Al's site to Al's site"], "saddle, eV": {"r²SCAN": 1.31, "PBEsol": 1.13, "RPBE": 1.1}, "r²SCAN Vineyard prefactor from form 1, THz": 13.0}, {"hop": 17, "from form": 19, "to form": 11, "moves": ["Pd goes 2.09 Å, from Al's site to Pd's site"], "saddle, eV": {"r²SCAN": 1.29, "PBEsol": 1.13, "RPBE": 1.1}, "r²SCAN Vineyard prefactor from form 1, THz": 86.0}, {"hop": 18, "from form": 11, "to form": 9, "moves": ["Al goes 2.86 Å along about ⟨12-1⟩, from Al's site to Al's site"], "saddle, eV": {"r²SCAN": 1.34, "PBEsol": 1.17, "RPBE": 1.12}, "r²SCAN Vineyard prefactor from form 1, THz": 4.7}, {"hop": 19, "from form": 15, "to form": 20, "moves": ["Al goes 1.93 Å along about ⟨021⟩, from Al's site to off the sites"], "saddle, eV": {"r²SCAN": 1.34, "PBEsol": 1.09, "RPBE": 1.14}, "r²SCAN Vineyard prefactor from form 1, THz": 18.0}, {"hop": 20, "from form": 11, "to form": 16, "moves": ["Pd goes 3.06 Å along about ⟨211⟩, from Pd's site to off the sites"], "saddle, eV": {"r²SCAN": 1.34, "PBEsol": 1.19, "RPBE": 1.17}, "r²SCAN Vineyard prefactor from form 1, THz": 42.0}, {"hop": 21, "from form": 8, "to form": 12, "moves": ["Al goes 2.88 Å along about ⟨12-1⟩, from Al's site to Al's site"], "saddle, eV": {"r²SCAN": 1.39, "PBEsol": 1.26, "RPBE": 1.14}, "r²SCAN Vineyard prefactor from form 1, THz": 15.0}, {"hop": 22, "from form": 7, "to form": 14, "moves": ["Al goes 2.94 Å along about ⟨12-1⟩, from Al's site to Al's site"], "saddle, eV": {"r²SCAN": 1.41, "PBEsol": 1.23, "RPBE": 1.18}}], "directions": {"in the basal plane": {"the hops in one period of r²SCAN's route, each in some orientation and sense": [16, 6, 8, 12, 12, 8, 6, 16], "limiting hop": {"r²SCAN": 16, "PBEsol": 11, "RPBE": 16}, "migration barrier, eV": {"r²SCAN": 1.31, "PBEsol": 1.12, "RPBE": 1.1, "spread": "0.21 eV, or 18% of their mean size"}, "form 1 isn't on this route, whose barrier from its own lowest form is, in eV": {"r²SCAN": 0.92, "PBEsol": 0.86, "RPBE": 0.79}, "each method's limiting saddle over the plain Pd antisite with a vacancy, eV": {"r²SCAN": 0.97, "PBEsol": 0.91, "RPBE": 0.79}, "activation energy, with its formation, eV": {"r²SCAN": 5.4, "PBEsol": 5.37, "RPBE": 4.63, "spread": "0.76 eV, or 15% of their mean size"}, "r²SCAN migration volume": 3.4, "rates": {"r²SCAN unstable mode, i THz": 3.8, "r²SCAN Vineyard prefactor from form 1, in the fixed cell, THz": 13.0, "prefactor with thermal expansion, as used, THz": 43.0, "prefactor in a method with another limiting hop or lowest form, from r²SCAN's vibrations of those, with thermal expansion, as used, THz": {"PBEsol": 30.0}, "log10 of the passages over one such saddle each way, per second, over the number of defects in the lowest form": {"100 °C": {"r²SCAN": -4.1, "PBEsol": -1.7, "RPBE": -1.3, "spread": 2.8}, "300 °C": {"r²SCAN": 2.1, "PBEsol": 3.6, "RPBE": 3.9, "spread": 1.8}, "400 °C": {"r²SCAN": 3.8, "PBEsol": 5.1, "RPBE": 5.4, "spread": 1.6}}}, "log10 of the defect's own diffusion coefficient at 300 °C, in cm²/s": {"r²SCAN": -12.2, "PBEsol": -11.3, "RPBE": -10.7}, "limiting saddle, in r²SCAN": {"moving atoms": [{"element": "Al", "off the straight line": 0.62, "neighbours": {"Pd": "2 at 2.38, 1 at 2.72", "Al": "1 at 2.86, 1 at 2.89, 1 at 2.97, 1 at 3.01"}, "Bader charge": 1.61, "Bader volume": 10.3}], "structure": {"elements, in order": "Al79Pd55", "positions": [[0.0277, 0.0171, 0.0717], [0.0112, 2.3566, 3.3164], [0.029, -0.001, 5.1228], [0.0146, 2.4269, 8.4958], [2.1258, 1.2103, 6.9639], [0.0007, -0.0001, 10.3231], [0.0337, 2.4101, 13.6735], [2.1215, 1.2201, 12.1734], [-2.1004, 3.6395, -0.0158], [-2.1137, 6.0772, 3.3346], [-0.0622, 4.9077, 1.8041], [-2.0971, 3.651, 5.1329], [-2.1068, 6.0838, 8.4913], [0.0037, 4.8617, 6.9839], [-2.1089, 3.6488, 10.3282], [-2.109, 6.1154, 13.6431], [-0.0003, 4.8649, 12.1395], [-4.2325, 7.2725, -0.0522], [-4.2442, 9.7389, 3.3087], [-2.1298, 8.4995, 1.8231], [-4.2239, 7.2988, 5.1116], [-4.2192, 9.7521, 8.4846], [-2.1032, 8.5253, 6.9803], [-4.2222, 7.3088, 10.327], [-4.207, 9.7586, 13.6662], [-2.1134, 8.5344, 12.1471], [3.4937, 0.4458, 1.4565], [4.3063, 2.4743, 3.3537], [6.3256, 1.2547, 1.8245], [4.227, -0.008, 5.1339], [4.2157, 2.4363, 8.5057], [6.3377, 1.2111, 7.0003], [4.2141, 0.0039, 10.313], [4.2087, 2.4384, 13.6884], [6.3007, 1.2214, 12.168], [2.1117, 3.6559, -0.084], [2.1765, 6.1446, 3.3178], [2.1224, 3.6339, 5.2433], [2.1117, 6.0867, 8.4963], [4.2133, 4.862, 6.9831], [2.1091, 3.6528, 10.3231], [2.1111, 6.0998, 13.6531], [4.2101, 4.8692, 12.1454], [-0.0124, 7.3335, 0.0015], [-0.021, 9.7507, 3.3367], [2.0519, 8.5425, 1.815], [-0.0008, 7.2979, 5.1381], [-0.002, 9.7411, 8.4979], [2.1099, 8.5256, 6.9866], [-0.0018, 7.3096, 10.3228], [-0.0539, 9.7666, 13.6857], [2.0839, 8.5312, 12.1576], [8.3892, 0.001, 0.0208], [8.4477, 2.4328, 3.334], [10.5579, 1.2274, 1.8253], [8.4435, -0.0013, 5.1666], [8.437, 2.4351, 8.5026], [10.5539, 1.2133, 6.9916], [8.4333, -0.0005, 10.3269], [8.4076, 2.4206, 13.6678], [10.5515, 1.2229, 12.1592], [6.335, 3.6843, -0.0075], [6.259, 6.0457, 3.2868], [8.412, 4.8752, 1.8277], [6.3332, 3.6548, 5.1601], [6.3157, 6.0826, 8.48], [8.4366, 4.8624, 6.9815], [6.322, 3.6531, 10.3254], [6.3107, 6.0939, 13.6433], [8.4339, 4.8681, 12.1447], [4.2039, 7.2798, 0.0995], [4.2093, 9.74, 3.3217], [6.3023, 8.4869, 1.8245], [4.2164, 7.3026, 5.1494], [4.218, 9.7398, 8.4927], [6.3263, 8.5246, 6.9757], [4.2151, 7.306, 10.3258], [4.2165, 9.7298, 13.6564], [6.3285, 8.5284, 12.1443], [-0.018, 2.4808, 0.8086], [2.1711, 1.2183, 4.2811], [0.0118, 2.4163, 5.9647], [2.109, 1.2171, 9.509], [0.0061, 2.4299, 11.1421], [2.142, 1.1962, 14.7096], [-2.12, 6.0747, 0.8045], [0.0245, 4.8558, 4.3365], [-2.1053, 6.0762, 5.9813], [-0.0026, 4.8658, 9.5033], [-2.1119, 6.0916, 11.1211], [-0.0189, 4.8875, 14.6398], [-4.2707, 9.6256, 0.7681], [-2.1131, 8.4965, 4.3609], [-4.209, 9.7428, 5.9588], [-2.1149, 8.5248, 9.501], [-4.2199, 9.7465, 11.1323], [-2.1193, 8.5152, 14.656], [4.241, 2.621, 0.8442], [6.3538, 1.224, 4.3666], [4.2402, 2.4166, 5.9927], [6.3276, 1.2189, 9.5223], [4.2115, 2.4371, 11.1424], [6.2898, 1.2413, 14.6871], [2.0581, 6.0925, 0.8063], [4.2015, 4.8599, 4.3815], [2.1015, 6.0954, 5.9777], [4.2161, 4.8723, 9.5062], [2.1039, 6.0927, 11.1276], [4.2149, 4.9129, 14.6379], [-0.0961, 9.7917, 0.8369], [2.1075, 8.5289, 4.3439], [0.005, 9.7378, 5.9721], [2.108, 8.5269, 9.509], [-0.0068, 9.7471, 11.1409], [2.1005, 8.5315, 14.6778], [8.4517, 2.4356, 0.8113], [10.5531, 1.2111, 4.3511], [8.4519, 2.4338, 5.9838], [10.5457, 1.2182, 9.5139], [8.4323, 2.4292, 11.1451], [10.5408, 1.2002, 14.6692], [6.354, 6.0984, 0.7805], [8.4361, 4.8651, 4.3487], [6.3209, 6.0833, 5.9514], [8.433, 4.87, 9.5024], [6.3266, 6.0891, 11.1226], [8.4546, 4.8587, 14.6548], [4.1935, 9.7491, 0.8077], [6.3203, 8.5218, 4.3461], [4.2239, 9.7426, 5.9683], [6.326, 8.5233, 9.4972], [4.213, 9.742, 11.1341], [6.291, 8.5232, 14.6527], [2.1348, 3.6745, 2.5684]]}}}, "along c": {"the hops in one period of r²SCAN's route, each in some orientation and sense": [10, 10, 13, 14, 4, 9, 2, 1, 9, 4, 14, 13], "limiting hop": {"r²SCAN": 10, "PBEsol": 11, "RPBE": 14}, "migration barrier, eV": {"r²SCAN": 1.25, "PBEsol": 1.12, "RPBE": 1.11, "spread": "0.15 eV, or 13% of their mean size"}, "form 1 isn't on this route, whose barrier from its own lowest form is, in eV": {"r²SCAN": 1.09, "PBEsol": 1.06, "RPBE": 0.96}, "each method's limiting saddle over the plain Pd antisite with a vacancy, eV": {"r²SCAN": 0.91, "PBEsol": 0.91, "RPBE": 0.79}, "activation energy, with its formation, eV": {"r²SCAN": 5.33, "PBEsol": 5.37, "RPBE": 4.64, "spread": "0.73 eV, or 14% of their mean size"}, "r²SCAN migration volume": 2.7, "rates": {"r²SCAN unstable mode, i THz": 3.7, "r²SCAN Vineyard prefactor from form 1, in the fixed cell, THz": 12.0, "prefactor with thermal expansion, as used, THz": 30.0, "prefactor in a method with another limiting hop or lowest form, from r²SCAN's vibrations of those, with thermal expansion, as used, THz": {"PBEsol": 30.0, "RPBE": 21.0}, "log10 of the passages over one such saddle each way, per second, over the number of defects in the lowest form": {"100 °C": {"r²SCAN": -3.5, "PBEsol": -1.7, "RPBE": -1.6, "spread": 1.9}, "300 °C": {"r²SCAN": 2.5, "PBEsol": 3.6, "RPBE": 3.6, "spread": 1.1}, "400 °C": {"r²SCAN": 4.1, "PBEsol": 5.1, "RPBE": 5.0, "spread": 1.0}}}, "log10 of the defect's own diffusion coefficient at 300 °C, in cm²/s": {"r²SCAN": -12.3, "PBEsol": -11.3, "RPBE": -10.9}, "limiting saddle, in r²SCAN": {"moving atoms": [{"element": "Al", "off the straight line": 0.74, "neighbours": {"Pd": "1 at 2.38, 1 at 2.41, 1 at 2.85, 1 at 3.06", "Al": "1 at 2.83, 1 at 2.86, 1 at 2.92"}, "Bader charge": 1.54, "Bader volume": 11.2}], "structure": {"elements, in order": "Al79Pd55", "positions": [[0.0074, 0.0041, 0.0266], [2.1911, 1.1633, 1.8419], [0.0155, -0.0003, 5.1788], [0.007, 2.4293, 8.5042], [2.1557, 1.2322, 6.9698], [0.0034, -0.0015, 10.3182], [0.0144, 2.4339, 13.6592], [2.127, 1.2271, 12.154], [-2.101, 3.6414, 0.0055], [-2.1686, 6.0479, 3.3461], [-0.0502, 4.9091, 1.8217], [-2.15, 3.6553, 5.1613], [-2.1343, 6.0724, 8.495], [-0.0202, 4.8722, 7.0012], [-2.114, 3.6514, 10.3277], [-2.1094, 6.0891, 13.659], [0.0043, 4.8702, 12.1509], [-4.2206, 7.3047, -0.0103], [-4.2295, 9.745, 3.335], [-2.1138, 8.5072, 1.8387], [-4.2526, 7.2619, 5.1179], [-4.2223, 9.7485, 8.4886], [-2.1113, 8.5191, 6.9898], [-4.2222, 7.3018, 10.3272], [-4.2087, 9.7475, 13.6569], [-2.1092, 8.5238, 12.1567], [4.2285, 0.0388, 0.0491], [5.7187, 3.3363, 3.6599], [6.3119, 1.2018, 1.8496], [4.2179, 0.027, 5.1067], [4.2251, 2.4427, 8.4777], [6.3188, 1.2366, 6.9819], [4.2177, 0.0028, 10.3297], [4.2296, 2.4595, 13.699], [6.3099, 1.2249, 12.1686], [2.1533, 3.6682, -0.0513], [2.1231, 3.6352, 5.2667], [-0.0405, 2.3985, 3.3538], [2.1125, 6.0795, 8.5082], [4.2204, 4.8522, 6.97], [2.1106, 3.6518, 10.3232], [2.1278, 6.0831, 13.6711], [4.2153, 4.866, 12.1594], [0.0127, 7.2973, 0.0127], [-0.0081, 9.7228, 3.3389], [2.1056, 8.5226, 1.8318], [-0.0246, 7.2984, 5.137], [-0.0077, 9.7493, 8.5041], [2.0978, 8.5225, 7.0087], [-0.0033, 7.305, 10.3229], [-0.0064, 9.744, 13.6727], [2.1074, 8.5161, 12.1628], [8.4384, -0.0008, 0.0266], [8.4679, 2.3955, 3.3345], [10.5586, 1.2168, 1.8199], [8.4499, -0.0088, 5.2135], [8.4222, 2.4367, 8.5017], [10.5176, 1.2325, 6.9983], [8.4311, 0.0004, 10.3236], [8.4327, 2.4416, 13.6634], [10.5511, 1.2173, 12.1534], [6.3157, 3.6741, 0.0688], [6.2287, 6.0967, 3.2993], [8.4012, 4.8614, 1.8242], [2.124, 6.1685, 3.3404], [6.3094, 6.0668, 8.4831], [8.3816, 4.8399, 6.9667], [6.3203, 3.6507, 10.341], [6.3254, 6.0879, 13.6565], [8.431, 4.8701, 12.1516], [4.2266, 7.2779, 0.0818], [4.2179, 9.7415, 3.3316], [6.3312, 8.509, 1.8243], [4.212, 7.3118, 5.1947], [4.2214, 9.7395, 8.4984], [6.3251, 8.4859, 6.9764], [4.2168, 7.2999, 10.3186], [4.2296, 9.7293, 13.6609], [6.3287, 8.5208, 12.1454], [0.0296, 2.4476, 0.8215], [2.0677, 1.2175, 4.3473], [-0.024, 2.4393, 5.9979], [2.1172, 1.2187, 9.5014], [0.0045, 2.4303, 11.1382], [2.1234, 1.2198, 14.6841], [-2.1155, 6.0847, 0.8149], [-0.0089, 4.8554, 4.3513], [-2.1352, 6.081, 5.9759], [-0.0069, 4.8694, 9.5196], [-2.1122, 6.0901, 11.1389], [-0.0056, 4.8662, 14.6642], [-4.2098, 9.7365, 0.8063], [-2.134, 8.5043, 4.3542], [-4.2093, 9.7289, 5.975], [-2.114, 8.5198, 9.5129], [-4.2181, 9.742, 11.1337], [-2.1056, 8.5283, 14.6837], [4.2427, 2.4692, 0.8808], [6.3899, 1.1352, 4.3835], [4.2679, 2.4471, 5.9415], [6.3196, 1.2186, 9.5181], [4.2165, 2.4371, 11.1456], [6.325, 1.2325, 14.6981], [2.0886, 6.0791, 0.8295], [4.1167, 4.9405, 4.3873], [2.0632, 6.1083, 6.0007], [4.214, 4.863, 9.5108], [2.1065, 6.0881, 11.1446], [4.2355, 4.8877, 14.668], [0.0005, 9.7371, 0.8147], [2.1049, 8.5316, 4.3634], [-0.0108, 9.7126, 5.9895], [2.1075, 8.526, 9.5261], [-0.0015, 9.7409, 11.1519], [2.1184, 8.5184, 14.6821], [8.4609, 2.4193, 0.7974], [10.558, 1.2037, 4.3533], [8.4317, 2.4261, 5.9932], [10.5422, 1.2161, 9.5194], [8.4324, 2.4293, 11.1447], [10.56, 1.2065, 14.6604], [6.3715, 6.1182, 0.782], [8.3273, 4.7996, 4.3203], [6.2996, 6.0639, 5.9622], [8.4258, 4.8663, 9.5102], [6.3219, 6.0873, 11.132], [8.4502, 4.8647, 14.6696], [4.218, 9.742, 0.8104], [6.3189, 8.5324, 4.3476], [4.2211, 9.7422, 5.9821], [6.3293, 8.5171, 9.5008], [4.2183, 9.7391, 11.1393], [6.331, 8.5415, 14.6601], [2.1259, 3.6636, 2.6043]]}}}}, "for reference, copper's vacancy, calculated alike": {"migration barrier, eV": {"r²SCAN": 0.81, "PBEsol": 0.82, "RPBE": 0.69}, "activation energy, with its formation, eV": {"r²SCAN": 1.96, "PBEsol": 2.07, "RPBE": 1.68}}, "doubts": ["Some of these results are doubtful; see the notes after them."], "notes_on_the_results": {"doubts": ["The potential's search left paths untried or unsettled that might be lower."]}, "run_times": ["r²SCAN relaxation of the crystal, and its stresses in each functional, in our DFT code (5 atoms): 66 s on 16 vCPUs (AMD EPYC).", "r²SCAN relaxation in our DFT code (135 atoms): 10 s on one H200.", "r²SCAN single point, with a search for lower electronic states, in our DFT code (135 atoms): 18 s on one H200.", "PBEsol single point, with a search for lower electronic states, in our DFT code (135 atoms): 13 s on one H200.", "RPBE single point, with a search for lower electronic states, in our DFT code (135 atoms): 13 s on one H200.", "r²SCAN vibrations in our DFT code, 2 runs (135 atoms): 12 to 13 s each on one H200.", "search for forms and paths on a learned potential (134 atoms): 8,114 s on 16 vCPUs (AMD EPYC).", "r²SCAN single points on proposed structures in our DFT code, 10 runs (134 atoms): 85 to 604 s each on 16 vCPUs (AMD EPYC, Intel Xeon, Intel Xeon 6975P-C).", "r²SCAN relaxation in our DFT code, 12 runs (134 atoms): 50 to 261 s each on 16 vCPUs (AMD EPYC, Intel Xeon, Intel Xeon 6975P-C, Intel Xeon Platinum 8488C).", "r²SCAN climbing-image elastic band in our DFT code, 11 runs (134 atoms): 356 to 1,135 s each on 16 vCPUs (AMD EPYC, Intel Xeon, Intel Xeon 6975P-C, Intel Xeon Platinum 8488C, Intel Xeon Platinum 8559C).", "r²SCAN relaxation in our DFT code, 8 runs (134 atoms): 9 to 10 s each on one H100.", "r²SCAN climbing-image elastic band in our DFT code, 12 runs (134 atoms): 22 to 33 s each on one H100.", "r²SCAN single point, with a search for lower electronic states, in our DFT code, 42 runs (134 atoms): 208 to 989 s each on 16 vCPUs (AMD EPYC, AMD EPYC 9755, Intel Xeon, Intel Xeon 6975P-C, Intel Xeon Platinum 8488C).", "PBEsol single point, with a search for lower electronic states, in our DFT code, 42 runs (134 atoms): 110 to 497 s each on 16 vCPUs (AMD EPYC, AMD EPYC 9755, AMD EPYC 9R45, Intel Xeon, Intel Xeon 6975P-C, Intel Xeon Platinum 8375C, Intel Xeon Platinum 8488C).", "RPBE single point, with a search for lower electronic states, in our DFT code, 42 runs (134 atoms): 116 to 506 s each on 16 vCPUs (AMD EPYC, AMD EPYC 9755, AMD EPYC 9R45, Intel Xeon, Intel Xeon 6975P-C, Intel Xeon Platinum 8488C).", "r²SCAN vibrations, for some of the atoms, in our DFT code, 9 runs (134 atoms): 92 to 129 s each on one H100.", "r²SCAN vibrations, for some of the atoms, in our DFT code, 17 runs (134 atoms): 2,689 to 7,638 s each on 16 vCPUs (AMD EPYC, AMD EPYC 9R45, Intel Xeon, Intel Xeon 6975P-C, Intel Xeon Platinum 8375C)."]}